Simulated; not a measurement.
{"interface": "coincidence interface of tetragonal MoSi2(110) with Ta-terminated WC-type TaN(0001)", "series": ["Clean interfaces of tetragonal MoSi2(110) with liners and caps", "Clean interfaces of conductors with Ta-terminated WC-type TaN(0001)"], "method": "Plane-wave PAW r²SCAN in our DFT code, at 0 K, with a smooth cutoff centred on 510 eV. The cell is a superlattice of 135 atoms and 71 Å², with no vacuum. The wire, MoSi2, has its own lattice, and its partner is strained to fit. The atoms and the period were relaxed with 3×3 k-points in the plane and 0.25 eV of Gaussian smearing. The works are from single points with 5×5 k-points and 0.2 eV, extrapolated to no smearing, each with a search for lower electronic states, magnetic ones included. The superlattice's k-points are staggered along z on purpose, for which our DFT code can warn of an asymmetric mesh. A parted cell has 13 Å of vacuum and a dipole correction, and was shaken and relaxed, with the atoms at the superlattice's second interface held. No reconstruction of a bare face was searched for. r²SCAN+rVV10, PBEsol and RPBE are single points on those structures, scaled to their own volumes of MoSi2.", "search": "The learned potentials PET-MAD-XS and PET-MAD proposed forms of a slab, in three independent searches. They made 82 relaxations and 176 short anneals, over translations of one crystal and over the number of MoSi2 formula units at the interface. DFT's low forms then had 8 anneals of 20 ps on another learned potential. The orientation and the partner's termination were chosen, and not searched. The interface was kept sharp, so mixing and reaction weren't tried. The wire's termination was chosen too, and it kept its formula, though a real interface may be richer in one of its elements. r²SCAN relaxed 8 of the forms. The lowest (on the finer mesh, where several were close), or a more symmetric one within 0.03 eV of it, was closed into the superlattice, whose second interface is as cut. That was relaxed again when shaken. Nothing there was over 0.05 eV lower.", "known_errors": "On the same structures of nine interfaces with small repeats and no magnetic metal, two of them with compound wires, VASP's r²SCAN (with rVV10 for one), on other k-points, gave works of separation within 0.05 J/m², and within 1.4%, of our DFT code's. In 12 interfaces with elemental wires that were drawn at random, and in five on SiO2, further anneals of twice the length, from another seed, found no form over 0.05 eV lower. No conductor's thickness was tested. A real liner is often amorphous, off its formula, oxidised or mixed with the wire, and a small cell has no widely spaced misfit dislocations.", "lab_check": "This sort missed its lab check, of works of adhesion. Differences between pairs were off by 1.35 J/m², or 143% of their measured size. Ours was the weakest of the one to three interfaces that we calculated for a pair. Those are at 0 K, and their bare faces can be far more reactive than real ones, while most measurements were made hot.", "works": {"about": "The work of adhesion parts the two materials, and leaves a perfect face of MoSi2. It's also the work of separation. The last work parts the wire itself, and leaves its 12 nearest atoms in the cell on the partner, in the nearest minimum.", "work_of_adhesion_J_m2": {"r²SCAN": 4.58, "r²SCAN+rVV10": 5.17, "PBEsol": 4.8, "RPBE": 4.01}, "work_of_parting_within_the_wire_J_m2": {"r²SCAN": 3.77, "r²SCAN+rVV10": 4.34, "PBEsol": 4.15, "RPBE": 3.28}, "weaker_cut_by_the_works_of_separation_and_of_parting": {"within the wire": ["r²SCAN", "r²SCAN+rVV10", "PBEsol", "RPBE"]}}, "r²SCAN": {"surface_cells_of_wire_and_partner": [4, 9], "angle_between_their_shortest_lattice_vectors_deg": 0.1, "wire_strain_percent": 0, "partner_principal_strains_percent": [2.8, 2.5], "wire_thickness_A": 13.6, "partner_thickness_A": 11.0, "wire_atoms_in_a_full_layer": 12, "wire_atoms_added_at_the_interface": 0, "wires_outer_layers": [{"atoms": 12, "spacing_from_the_partners_first_layer_A": 2.36}], "pairs_across_the_interface": {"Mo-N": {"shortest_A": 3.85}, "Mo-Ta": {"shortest_A": 2.56, "within_3.89_A": {"pairs_per_nm2": 24.0, "mean_A": 3.26}}, "Si-N": {"shortest_A": 3.72}, "Si-Ta": {"shortest_A": 2.53, "within_3.37_A": {"pairs_per_nm2": 25.4, "mean_A": 2.82}}}, "layers": {"the wire's first layer": {"Mo": {"atoms": 4, "bader_charge_e": -0.02, "range_of_heights_A": 0.02}, "Si": {"atoms": 8, "bader_charge_e": -0.32, "range_of_heights_A": 0.45}}, "the partner's first layer": {"Ta": {"atoms": 9, "bader_charge_e": 1.11, "range_of_heights_A": 0.21}}, "the wire's middle": {"Mo": {"atoms": 8, "bader_charge_e": 0.16}, "Si": {"atoms": 16, "bader_charge_e": -0.08}}, "the partner's middle": {"N": {"atoms": 9, "bader_charge_e": -1.67}, "Ta": {"atoms": 18, "bader_charge_e": 1.68}}}, "work_functions_of_the_bare_faces_eV": {"wire": 4.12, "partner, as strained": 5.05}, "sum_of_the_sizes_of_the_atoms_moments_muB": {"joined": 0.0, "parted between the materials": 3.3, "parted within the wire": 0.0}, "with_more_or_fewer_of_the_wires_atoms": {"about": "These are on the relaxations' mesh, with atoms taken from or given to bulk MoSi2. The search's slabs have only about 8 Å of the wire, with a free face, and could slide and rebuild.", "lowest_slab_found_by_atoms_added_eV": {"-3": 2.41, "0": 0.0, "+3": 6.02, "+9": 2.47, "+12": 0.41, "+15": 7.11}}}, "structure": {"about": "The superlattice's repeat, relaxed in r²SCAN, in Å. The interface is at z = 12.33, with the wire below it, and x is the wire's [-111].", "cell": [[9.035, 0.0, 0.0], [4.496, 7.837, 0.0], [-0.118, 0.205, 24.664]], "atoms": ["Si 6.456 6.654 0.063", "Si 6.396 1.415 0.064", "Si 9.832 3.404 2.029", "Si 3.032 4.698 2.053", "Mo 9.812 6.002 2.060", "Si 7.552 4.707 2.064", "Si 0.771 0.790 2.073", "Si 5.294 3.410 2.073", "Si 12.055 7.320 2.077", "Mo 3.040 2.084 2.085", "Mo 7.564 2.111 2.089", "Mo 5.273 6.013 2.103", "Si 5.267 0.770 2.141", "Si 7.564 7.329 2.143", "Si 10.918 6.652 4.331", "Si 8.692 5.361 4.334", "Si 1.923 1.456 4.341", "Si 4.146 2.741 4.343", "Mo 10.938 4.056 4.344", "Mo 6.422 4.054 4.345", "Mo 8.687 0.138 4.348", "Si 8.680 2.745 4.357", "Si 6.445 1.453 4.360", "Mo 4.174 0.130 4.362", "Si 6.395 6.656 4.363", "Si 4.164 5.363 4.363", "Si 7.531 4.695 6.600", "Si 5.299 3.403 6.600", "Mo 9.799 6.016 6.601", "Si 12.077 7.328 6.602", "Si 0.780 0.787 6.606", "Mo 7.556 2.091 6.615", "Mo 5.287 6.013 6.618", "Mo 3.040 2.093 6.619", "Si 3.016 4.693 6.620", "Si 9.829 3.404 6.622", "Si 7.550 7.333 6.628", "Si 5.282 0.784 6.632", "Si 8.696 5.375 8.820", "Si 10.899 6.646 8.822", "Mo 6.414 4.042 8.860", "Mo 8.708 0.135 8.874", "Mo 10.930 4.061 8.878", "Si 6.427 1.438 8.886", "Si 8.679 2.736 8.890", "Si 4.167 5.356 8.890", "Si 6.416 6.669 8.899", "Mo 4.168 0.148 8.903", "Si 4.159 2.752 8.910", "Si 1.924 1.458 8.934", "Si 12.020 7.304 10.899", "Si 7.559 4.749 10.900", "Mo 9.770 5.984 11.108", "Mo 7.550 2.042 11.119", "Mo 5.316 5.982 11.130", "Mo 3.035 2.234 11.131", "Si 5.397 3.389 11.217", "Si 9.738 3.409 11.219", "Si 2.998 4.801 11.230", "Si 0.801 0.713 11.243", "Si 5.279 0.697 11.251", "Si 7.554 7.381 11.353", "Ta 7.532 4.433 13.409", "Ta 12.077 7.065 13.420", "Ta 4.443 4.409 13.488", "Ta 6.009 1.835 13.513", "Ta 10.638 4.400 13.514", "Ta 9.082 1.849 13.516", "Ta 9.076 7.032 13.565", "Ta 6.001 7.027 13.575", "Ta 3.049 1.661 13.623", "N 7.551 2.662 14.923", "N 6.024 5.284 14.936", "N 9.060 5.283 14.938", "N 3.036 5.286 14.958", "N 10.560 7.914 14.964", "N 4.520 7.908 14.969", "N 1.540 2.664 14.976", "N 4.527 2.671 14.979", "N 7.534 7.836 15.042", "Ta 7.545 4.406 16.346", "Ta 12.059 7.028 16.364", "Ta 10.557 4.408 16.365", "Ta 4.536 4.407 16.373", "Ta 9.060 1.800 16.380", "Ta 6.047 1.800 16.382", "Ta 9.048 7.013 16.394", "Ta 6.031 7.012 16.409", "Ta 3.036 1.788 16.412", "N 9.043 5.274 17.791", "N 3.031 5.285 17.800", "N 7.549 2.665 17.805", "N 6.037 5.277 17.813", "N 1.526 2.664 17.813", "N 10.559 7.896 17.813", "N 4.523 7.888 17.821", "N 4.548 2.665 17.827", "N 7.530 7.886 17.836", "Ta 10.552 4.410 19.214", "Ta 7.539 4.408 19.218", "Ta 9.041 7.025 19.233", "Ta 12.061 7.016 19.244", "Ta 9.064 1.793 19.247", "Ta 4.535 4.408 19.254", "Ta 3.037 1.793 19.262", "Ta 6.057 1.792 19.263", "Ta 6.032 7.019 19.280", "N 9.002 5.301 20.585", "N 3.025 5.264 20.648", "N 1.533 2.676 20.651", "N 7.564 2.652 20.658", "N 10.575 7.888 20.663", "N 4.552 2.669 20.668", "N 7.547 7.896 20.689", "N 6.036 5.262 20.691", "N 4.522 7.891 20.704", "Ta 10.449 4.485 22.004", "Ta 7.537 4.374 22.051", "Ta 9.072 7.039 22.062", "Ta 9.118 1.787 22.111", "Ta 3.070 1.867 22.112", "Ta 12.073 6.965 22.113", "Ta 4.491 4.326 22.139", "Ta 6.097 1.790 22.206", "Ta 6.049 6.993 22.217", "Si 8.618 5.545 24.273", "Si 10.723 6.897 24.375", "Si 8.509 3.006 24.384", "Si 4.114 2.877 24.397", "Si 1.763 1.580 24.407", "Si 4.082 5.661 24.409", "Mo 10.940 4.186 24.495", "Mo 6.291 4.300 24.497", "Mo 8.524 0.362 24.508", "Mo 4.014 0.326 24.519"]}, "run_times": ["search for the interface's forms with the learned potentials PET-MAD-XS and PET-MAD, 3 runs (111 atoms): 702 to 1,746 s each on 16 vCPUs (AMD EPYC).", "r²SCAN relaxation of a bulk crystal, in our DFT code, 2 runs (2 to 6 atoms): 16 to 17 s each on 8 vCPUs (AMD EPYC).", "r²SCAN relaxation, in our DFT code, 13 runs (108 to 135 atoms): 11 to 22 s each on one H200.", "anneals by molecular dynamics, and relaxations with a learned potential, and not DFT, 2 runs (111 to 123 atoms): 381 to 434 s each on one shared H100.", "search for the second interface's translation with the learned potential PET-MAD (135 atoms): 75 s on 8 vCPUs (AMD EPYC).", "r²SCAN single point, in our DFT code, 3 runs (135 atoms): 54 to 159 s each on one H200.", "r²SCAN+rVV10 relaxation of a bulk crystal, in our DFT code (6 atoms): 24 s on 8 vCPUs (AMD EPYC).", "r²SCAN+rVV10 single point, in our DFT code, 3 runs (135 atoms): 46 to 153 s each on one H200.", "PBEsol relaxation of a bulk crystal, in our DFT code (6 atoms): 18 s on 8 vCPUs (AMD EPYC).", "PBEsol single point, in our DFT code, 3 runs (135 atoms): 28 to 46 s each on one H200.", "RPBE relaxation of a bulk crystal, in our DFT code (6 atoms): 25 s on 8 vCPUs (AMD EPYC).", "RPBE single point, in our DFT code, 3 runs (135 atoms): 29 to 96 s each on one H200."]}